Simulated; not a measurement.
{"formula": "Zr2Mn3Ge", "space_group": "P6_3/mmc", "property": "altermagnetism and spin splitting", "method": {"name": "r²SCAN", "program": "dft", "known_error": "Its classing of a given order agreed with a second analysis for all 137 antiferromagnets in our tests, so it is as sure as the calculated order and structure."}, "notes": ["In the calculated order, spins are parallel out to 2.58 Å, and opposed in 2/3 of the Mn–Mn pairs at 2.71 Å. The real crystal's pattern can be another.", "The remaining notes are on the crystal's structure and ground state.", "r²SCAN can give a metal moments that are too large, or that the real one lacks, and can choose the wrong order.", "r²SCAN's large moments on Mn made several metals' volumes over 5% too large in our tests."], "caution": "The crystal's structure or ground state is in some doubt; see the notes after the results.", "values": {"is_altermagnet": false, "largest_spin_moment_within_a_sphere_μB": 3.39, "best_other_order_less_best_altermagnet_meV_per_magnetic_atom": -119}, "structure": {"cell": {"a": 5.292, "c": 8.311}, "sites": [["Zr", "4f", "1/3", "2/3", 0.0552], ["Mn", "6h", 0.8291, 0.6582, 0.25], ["Ge", "2a", 0, 0, 0]], "relaxed_in": "r²SCAN", "starting_structure": "a guess, made by putting other elements into another crystal's structure, and relaxing or resizing it with learned potentials"}, "ground_state": {"method": "r²SCAN", "program": "dft", "energy_above_hull_meV_per_atom": 63, "magnetic_order": "antiferromagnetic"}, "notes_on_the_results": {"notes": ["It isn't an altermagnet, since a translation takes one spin's atoms to the other's, which makes the two spins' bands the same at every k-point. Of the orders that were searched, the best altermagnet lies 119 meV per Mn higher. That compares the best order of each sort on the structure and k-points of the search's rougher runs, and so leaves out what each gains by relaxing.", "The remaining notes are on the crystal's structure and ground state.", "In its magnetic order, a distortion strains the crystal by up to 0.4% and shifts atoms by up to 0.04 Å, which is averaged out in the structure that is given."]}}